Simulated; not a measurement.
{"material": "amorphous Ge₂₁S₅₆.₉Se₂₂.₁", "family": "chalcogenide glasses", "design": {"Ge": 21, "As": 0, "Sb": 0, "Si": 0, "Ga": 0, "chalcogens": {"S": 72, "Se": 28}}, "nominal_atomic_percent": {"Ge": 21, "S": 56.88, "Se": 22.12}, "method": "One small cell of this glass, which a learned potential quenched from the melt. r²SCAN-D3 in the DFT code relaxed the atoms without spin, in a cell whose volume the potential had set, and HSE06 was run on the result. A gap lies between a cell's highest filled and lowest empty levels at Γ. The gap without tail states leaves about four orbitals per hundred atoms out of each band. The formation energy is from the elements' crystals, with no correction. The quench is many orders of magnitude faster than any real melt's, and the glass has no hydrogen or pores, so a deposited film may be denser or lighter. This composition may crystallise or unmix when it is really melted. In tests r²SCAN-D3 lowered the potential's resting cells by 20 to 75 meV/atom, so the potential's structures are approximate.", "check_against_measurements": "None of these values has been checked against measurements.", "atoms_in_the_cell": {"Ge": 17, "S": 46, "Se": 18}, "shows_crystalline_order": false, "formation_energy_ev_per_atom": -0.129, "r2scan_gap_ev": 1.974, "r2scan_gap_without_tail_states_ev": 2.399, "hse06_gap_ev": 2.612, "hse06_gap_without_tail_states_ev": 3.116, "relaxation": {"converged": true, "steps": 71, "energy_change_ev": -2.977, "largest_force_left_ev_per_angstrom": 0.06}, "structure_from_the_learned_potential": {"cubic_cell_side_angstrom": 13.597, "positions_angstrom": {"Ge": [[9.733, 9.519, 1.006], [5.005, 3.895, 5.94], [4.051, 10.602, 8.512], [12.128, 3.722, 4.848], [2.836, 1.545, 11.958], [12.682, 11.107, 1.878], [1.831, 8.628, 7.264], [7.134, 4.543, 12.708], [1.119, 3.906, 3.481], [3.739, 7.205, 9.946], [6.106, 9.989, 4.923], [2.135, 12.11, 1.913], [7.867, 5.301, 7.177], [8.491, 8.122, 6.491], [3.282, 9.491, 4.133], [0.031, 2.96, 0.076], [10.497, 3.95, 12.944]], "S": [[8.53, 0.868, 8.561], [8.633, 7.001, 8.41], [5.875, 6.905, 10.519], [13.057, 8.905, 1.488], [8.851, 4.949, 0.495], [4.049, 1.3, 4.181], [13.172, 11.636, 4.038], [4.007, 1.883, 6.154], [7.91, 4.14, 10.636], [10.442, 8.905, 5.681], [0.401, 12.304, 0.537], [3.695, 13.236, 12.85], [0.107, 5.177, 13.24], [12.838, 12.41, 10.138], [4.269, 11.275, 5.099], [3.87, 3.399, 12.72], [5.08, 8.151, 4.208], [11.437, 9.419, 7.425], [12.827, 5.088, 3.212], [12.029, 12.523, 8.238], [7.641, 9.265, 1.771], [3.763, 13.534, 1.275], [0.346, 7.305, 8.306], [3.264, 1.313, 9.751], [10.543, 11.089, 8.166], [5.961, 4.415, 7.886], [7.695, 6.421, 5.246], [11.357, 11.854, 11.392], [0.611, 1.725, 11.891], [10.746, 0.587, 5.55], [5.961, 1.676, 3.494], [2.734, 8.775, 11.193], [7.118, 9.848, 6.9], [3.017, 5.126, 3.52], [3.985, 8.024, 7.826], [3.354, 5.376, 5.518], [9.413, 3.674, 7.135], [5.307, 1.396, 9.725], [11.528, 2.477, 0.668], [0.529, 2.86, 5.376], [11.975, 5.474, 12.153], [1.456, 8.577, 5.046], [1.362, 12.648, 3.97], [2.577, 5.315, 10.187], [11.659, 9.821, 11.683], [4.011, 10.327, 10.857]], "Se": [[11.168, 4.924, 6.667], [1.402, 5.358, 8.311], [1.494, 2.299, 1.811], [5.848, 12.933, 10.44], [9.544, 2.75, 11.121], [8.06, 12.618, 9.695], [10.443, 11.706, 1.525], [5.757, 6.504, 12.674], [1.636, 10.798, 8.094], [5.828, 2.672, 13.46], [2.854, 9.858, 1.835], [6.552, 3.698, 4.134], [8.783, 13.146, 5.214], [10.622, 2.096, 3.978], [9.656, 9.076, 12.256], [7.665, 10.847, 3.339], [7.316, 0.594, 6.745], [11.168, 7.952, 2.083]]}}, "structure_relaxed_by_dft": {"cubic_cell_side_angstrom": 13.597, "positions_angstrom": {"Ge": [[9.407, 10.16, 0.572], [5.175, 3.719, 5.755], [4.048, 10.619, 8.769], [12.222, 4.214, 5.237], [2.65, 1.67, 12.441], [12.357, 11.157, 2.136], [2.169, 8.407, 7.184], [6.769, 4.635, 12.91], [0.984, 3.892, 3.619], [3.988, 7.159, 10.062], [6.214, 10.164, 3.824], [1.885, 12.122, 2.339], [8.056, 5.758, 6.62], [9.009, 8.272, 5.434], [3.48, 9.261, 3.953], [13.076, 2.827, 0.245], [9.941, 3.457, 12.802]], "S": [[8.993, 12.784, 9.231], [8.441, 7.764, 7.529], [6.092, 7.342, 10.823], [12.441, 9.006, 1.436], [8.581, 4.516, 0.642], [4.059, 0.629, 5.741], [13.096, 11.177, 4.295], [4.0, 2.259, 7.017], [7.378, 4.271, 10.793], [11.221, 8.708, 5.16], [0.188, 12.359, 0.909], [3.486, 13.405, 13.436], [12.62, 5.019, 0.05], [13.206, 12.453, 9.445], [4.473, 10.942, 5.045], [3.424, 3.576, 13.302], [5.373, 8.15, 3.434], [11.887, 8.883, 7.098], [13.109, 5.575, 3.663], [12.025, 12.27, 7.761], [7.175, 9.911, 0.594], [3.49, 0.037, 1.884], [0.825, 6.795, 8.034], [3.256, 1.184, 10.322], [10.96, 10.512, 7.949], [6.097, 4.997, 7.344], [8.383, 6.334, 4.478], [12.047, 12.786, 11.104], [0.495, 2.028, 12.013], [11.139, 0.915, 4.954], [6.059, 0.479, 5.421], [2.533, 8.448, 11.11], [8.248, 10.239, 4.704], [3.132, 4.249, 3.095], [4.312, 8.151, 8.008], [4.018, 5.271, 4.637], [9.463, 4.21, 7.41], [5.297, 1.232, 10.545], [11.057, 1.833, 0.21], [0.529, 3.087, 5.651], [11.5, 4.827, 11.925], [1.991, 8.002, 4.994], [1.002, 12.594, 4.331], [3.131, 5.102, 10.046], [12.002, 10.954, 12.031], [3.63, 10.193, 11.036]], "Se": [[11.412, 5.2, 7.262], [2.197, 5.085, 8.018], [0.553, 2.06, 2.171], [5.958, 12.776, 11.029], [8.554, 2.431, 11.184], [6.913, 11.993, 9.04], [10.192, 12.043, 1.758], [5.752, 6.789, 12.936], [1.747, 10.574, 7.755], [5.417, 3.117, 0.546], [2.482, 9.878, 1.902], [6.431, 2.361, 4.265], [9.296, 0.142, 5.802], [10.665, 2.884, 4.04], [9.966, 10.093, 11.845], [6.367, 11.519, 1.86], [9.084, 1.01, 8.03], [10.372, 8.291, 1.714]]}}, "run_times": ["a learned potential's quench at 0.5 K/ps in LAMMPS, 4 melts to a run, 4 runs (399 to 401 atoms): 7,916 to 8,011 s each on 4 vCPUs (AMD EPYC).", "a learned potential's quench of 6 small cells in LAMMPS (81 atoms): 203 s on 4 vCPUs (AMD EPYC).", "r²SCAN-D3 relaxation, 6 runs (81 atoms): 170 to 583 s each on 16 vCPUs (AMD EPYC, Intel Xeon).", "r²SCAN-D3 single point, 6 runs (81 atoms): 9 to 18 s each on 16 vCPUs (AMD EPYC).", "HSE06 single point, 6 runs (81 atoms): 23 to 73 s each on 16 vCPUs (AMD EPYC, Intel Xeon)."]}